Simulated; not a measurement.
{"property": "local vibrational modes of a defect", "host": "cubic BN", "formula": "BN", "defect": "C on a site of B paired with a vacancy of N", "symbol": "C_B–v_N", "charge": "+1", "space_group_of_the_host": "F-43m", "series": ["Local modes of C on a site of B paired with another defect, in cubic BN", "Local modes of C_B–v_N in cubic BN, by charge", "Local modes of C_B–v_N(+1) across hosts"], "method": "Every value is calculated by DFT, and not measured, in the plane-wave PAW program VASP 6.6.1, and is in the meta-GGA r²SCAN unless it's under another method's name. The cell has 96 sites, on the lattice of r²SCAN in our DFT code, with one mean-value k-point, a cutoff of 500 eV and the PAW files B_GW, C_GW_new and N_GW_new. Its charge has a uniform background, and its forces no correction for that. Each run began with a rough one in PBEsol, from neutral atoms, whose mismatch in charge can set off a BRMIX warning there. The form and spin that it starts from were the lowest at this charge in HSE06, in a search of many sites, shapes and spins in our DFT code, on an earlier build, in which this charge is stable for some Fermi levels. That leaves out states whose carrier spreads into the host's bands. Such a search misses a lower form in about 4% of cases. r²SCAN relaxed that start, and moved the light atom (C#1) by ±0.02 Å along three axes. The other force constants began as the perfect supercell's in r²SCAN, with guessed springs for new bonds. Those that a local mode needs were then calculated, by further moves along it, until at least 95% of it lay along calculated moves. That analysis is by our own code. To compare methods, the screened hybrid HSE06 and the GGAs PBEsol and RPBE were each set to relax the defect in that cell, and to move one light atom there along its stiffest axis. All keep that one lattice. Each method's own would change its values. There is no dispersion term, spin–orbit coupling, temperature or zero-point expansion of the lattice.", "lab_check": "For modes of heavier atoms, r²SCAN passed a check against 45 measured lines in semiconductors, with none in an oxide. It found no mode for one. Its harmonic values of the rest were 2.0% off on average and 9% at worst, and its changes between defects in one host were 8% off, with the right sign in 269 of the 270 that were over 3%. HSE06 was about 2% off, and PBEsol and RPBE 3 to 4% too low. Over both H and heavier atoms, 45 isotope shifts were 4.6% off. Most of the measured lines were read in abstracts, reviews and tables, and no mode in a gap of the host's bands was among them.", "known_error": "In 95 defects in oxides, nitrides and other crystals with wide gaps, a cell of about twice this size changed local modes by 0.5% on average and 2.6% at most, but for one that relaxed otherwise. A 2×2×2 k-mesh changed those of about 120 defects by 0.2% on average and 3% at most. Harder PAW files at 950 eV changed 115 defects' modes by 0.5% on average and 7% at most. Moving every atom changed three defects' by at most 0.2%. A mode near a band's edge can count as local in one cell and not in another, and one can be missed if it's weakly localised, above all in a gap, or if it lies mostly on a displaced neighbour. Under 1,000 cm⁻¹ HSE06's values, which come from its forces, are now and then rough. ", "definitions": "A local mode here lies outside the perfect crystal's phonon bands (over 1% above their top, or in a gap and 2.5% clear of them), and has at least 30% of its kinetic energy on the light atoms and their neighbours. The defect's other atoms may have modes of their own, which are given apart, and only where they were calculated and lie over 2% above the bands. The point group is that of the atoms within about 3 Å of the defect, to 0.05 Å. Modes that it makes degenerate are given as one, at their mean, since the cell's shape and its k-points can split them, and can lower the point group too. Wavenumbers are harmonic unless they're called anharmonic, and are for each element's commonest isotope. Whether a mode shows in infrared absorption or Raman scattering isn't calculated. A light atom's force constants and own wavenumbers are with every other atom held, along its three principal axes, and aren't lines of a spectrum. Its quartiles are those of the wavenumbers among which its kinetic energy along that axis is shared once all atoms move. Inside the host's bands these are rough, since they rest mostly on the perfect crystal's force constants, and are no sharp lines. A small v is a vacancy.", "structure_in_r²SCAN": {"shape": "One C lies on a 4-fold site of B, with 3 N at 1.48 Å. A 4-fold site of N is empty, 1.70 Å from the C.", "point_group": "C3v", "atoms_Å": {"C#1": "0.000 0.000 0.000", "N#2": "0.924 0.814 0.814", "N#3": "-0.816 -0.929 0.813", "N#4": "-0.816 0.813 -0.931"}, "largest_force_left_eV/Å": 0.008}, "electrons_in_r²SCAN": {"net_spin_μB": 1, "moments_in_the_atoms'_spheres_μB": {"C#1": 0.43}, "least_gap_within_one_spin_at_the_k_point_eV": 2.87, "energies_of_other_net_spins_above_it_unrelaxed_eV": {"3 μB": 3.84}}, "top_of_the_host's_phonon_bands_in_r²SCAN": "1312 cm⁻¹, from the force constants of a perfect cell of 216 sites. Those lack the long-range field of the longest longitudinal optical waves, which may lie higher, or in a gap. Without that field a gap among the optical bands can also close, and a mode in it then isn't listed.", "local_modes": "In r²SCAN none was found about C#1, whose motion is shared among the host's own modes, or only weakly localised.", "light_atoms_in_r²SCAN": [{"atom": "C#1", "neighbours_Å": {"N#2": 1.477, "N#3": 1.48, "N#4": 1.482}, "principal_axes": [{"axis": "0.80 0.48 0.35", "force_constant_eV/Å²": 36.9, "own_wavenumber_cm⁻¹": 914, "quartiles_cm⁻¹": [610, 1010, 1090]}, {"axis": "-0.07 0.66 -0.75", "force_constant_eV/Å²": 36.4, "own_wavenumber_cm⁻¹": 908, "quartiles_cm⁻¹": [630, 980, 1090]}, {"axis": "0.60 -0.57 -0.56", "force_constant_eV/Å²": 18.4, "own_wavenumber_cm⁻¹": 645, "quartiles_cm⁻¹": [490, 560, 710]}]}], "own_wavenumber_of_C#1_along_its_stiffest_axis": {"by_method_cm⁻¹": {"r²SCAN": 914, "HSE06": 950, "PBEsol": 916, "RPBE": 910}, "methods'_range_as_%_of_their_mean": 4.4}, "bonds_by_method_Å": {"mean from C#1 to N#2, N#3 and N#4": {"r²SCAN": 1.479, "HSE06": 1.473, "PBEsol": 1.476, "RPBE": 1.48}}, "host_crystal": {"primitive_cell_Å": ["1.8049 -1.8049 0.0000", "-1.8049 0.0000 -1.8049", "1.8049 1.8049 0.0000"], "supercell_matrices": {"96 sites": [[2, -2, 0], [4, 3, 3], [-2, 1, 3]]}}, "run_times": ["r²SCAN relaxation, force constants and local modes, in VASP, in the small cell (95 atoms): 512 s on 16 vCPUs (AMD EPYC).", "HSE06 relaxation and displacements, in VASP, in the small cell (95 atoms): 1,093 s on 32 vCPUs (AMD EPYC).", "PBEsol relaxation and displacements, in VASP, in the small cell (95 atoms): 222 s on 16 vCPUs (AMD EPYC).", "RPBE relaxation and displacements, in VASP, in the small cell (95 atoms): 298 s on 16 vCPUs (AMD EPYC).", "r²SCAN single point at another spin, in VASP, in the small cell (95 atoms): 216 s on 16 vCPUs (AMD EPYC)."]}